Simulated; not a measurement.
{"material": "R-3m Bi₂Te₃(0001) on Pmc2₁ AlGaN₂(100) [wurtzite (11-20)]", "family": "junctions of semiconductors and insulators", "design": {"substrate": "AlGaN2", "film": "Bi2Te3", "fit": 1}, "method": "One abrupt interface between two stoichiometric slabs in vacuum, at 0 K, with the film strained to the substrate. Indices are on the axes of each space group's standard setting. Each crystal was relaxed beforehand in r²SCAN+rVV10 in VASP. The learned potential PET-MAD ranked its faces and endings, and with D3 chose the arrangement, and but for magnetic metals and some other magnets set the film's thinning and inner displacements and each slab's far face, which DFT holds as they are. r²SCAN+rVV10 in our DFT code (PAW, 480 eV, dipole correction) relaxed up to 6 Å on each side of the interface, and the same atoms of each slab alone, for up to three pairs of endings. The values are those of the pair with the highest work of separation less the cost of its two cuts, which is the potential's less what the bare slabs gain in DFT. Band edges are those of the unstrained bulk crystals in HSE06, plus any spin–orbit shift, lined up by the atoms' potentials in each slab's middle, and followed to the interface along any field there. The spin–orbit shifts of Bi₂Te₃ are HSE06's own, on that build. They're how far the whole zone's edges move, against the mean potential, when the coupling is turned on. The spin–orbit shifts of AlGaN₂ are from r²SCAN in VASP.", "check_against_measurements": {"summary": "The valence offsets were compared with published measurements on 103 pairs, whatever face was measured, and the conduction offsets on 40, many of them derived from measured gaps. They were 0.91 and 0.93 eV off (root mean square). Half of the valence offsets were within 0.38 eV, but 19 missed by over 1 eV, and the worst by 3.9 eV. Sorted afterwards, those with a face that is said to be made neutral by a partly filled plane, or with a warning of a field, did no better than predicting no change, and those with a gap of over 6 eV were about 1.2 eV off. The work and the dipole are unchecked. About a fifth of the library was added after this comparison: most of its magnets, ordered alloys and semimetals, every crystal of over 24 atoms, and those with Pr, Nd or a noble gas.", "properties": {"valence offset": {"bar": "missed, with a mean error in a change of 0.92 eV, against a bar of 0.35 and 1.76 for predicting no change", "least_change_taken_as_resolved": "0.95 eV"}, "conduction offset": {"bar": "missed, with a mean error in a change of 0.70 eV, against a bar of 0.35 and 1.42 for predicting no change", "least_change_taken_as_resolved": "0.95 eV"}}}, "known_limit": "Our DFT code often warns that a k-mesh, which is shifted off Γ, lacks the crystal's symmetry. For 107 bulk crystals with that warning, the HSE06 gaps were within 0.1 eV of VASP's. Its effect on the slabs is untested.", "warnings": ["Under this face, AlGaN₂'s ordered cell has planes with unlike shares of Ga and Al, where a random alloy's are alike. So its bare levels and the values belong to this ordering and ending, and needn't be the alloy's.", "AlGaN₂ is a small ordered cell, which stands for a crystal whose mixed atoms are usually disordered. Its gap and band edges may differ from a random one's by a few tenths of an eV.", "Nothing tests how far the two crystals would react in time, or whether this interface could be grown. Other faces, endings or oxygen contents can give very different values."], "caution": "Some of these results are doubtful; see the notes after them.", "substrate": {"formula": "AlGaN2", "space_group": "Pmc2_1", "lattice_lengths_A": [3.141, 5.435, 5.088], "face": "(100)", "cells_in_the_ending": 1, "outer_planes_before_relaxing": "Al₂N₂, Ga₂N₂ at 1.6 Å", "on_the_relaxed_bare_face": "each element's outermost atom lies at a depth of 0.0 Å for N, 0.2 Å for Al and 1.5 Å for Ga", "hse06_gap_eV": 4.39, "r2scan_rvv10_gap_without_spin_orbit_coupling_eV": 3.55, "spin_orbit_coupling_included": true, "bare_ionisation_energy_eV": 6.69, "bare_electron_affinity_eV": 2.3}, "film": {"formula": "Bi2Te3", "space_group": "R-3m", "lattice_lengths_A": [4.393, 4.393, 31.582], "face": "(0001)", "cells_in_the_ending": 1, "outer_planes_before_relaxing": "Te, Bi at 1.7 Å", "on_the_relaxed_bare_face": "each element's outermost atom lies at a depth of 0.0 Å for Te and 1.7 Å for Bi", "note": "The lattice lengths are the unstrained crystal's, and the bare levels the strained film's.", "hse06_gap_eV": 0.08, "r2scan_rvv10_gap_without_spin_orbit_coupling_eV": 0.72, "spin_orbit_coupling_included": true, "bare_ionisation_energy_eV": 5.28, "bare_electron_affinity_eV": 5.19}, "fit": "5 cells of Bi₂Te₃(0001) on 3 of AlGaN₂(100), with [10-10] along [01-1], in 83.0 Å² and 219 atoms; the film is strained by +3.5% and −4.1% in the plane and +0.6% along its normal", "values": {"valence_offset_eV": 0.91, "conduction_offset_eV": -3.39, "work_of_separation_J_per_m2": 0.45, "shortest_distance_across_A": 2.88, "interface_dipole_eV": -0.5, "alignment": "straddling (type I), with the lower conduction edge in Bi₂Te₃ and the higher valence edge in Bi₂Te₃"}, "standard_errors": {"work_of_separation_J_per_m2": 0.01, "valence_offset_eV": 0.06, "conduction_offset_eV": 0.06, "interface_dipole_eV": 0.09}, "definitions": {"valence_offset_eV": "The film's valence edge less the substrate's.", "conduction_offset_eV": "The film's conduction edge less the substrate's.", "work_of_separation_J_per_m2": "The energy to part the interface into two relaxed slabs, with the film still strained.", "shortest_distance_across_A": "The shortest distance between an atom of the substrate and one of the film.", "interface_dipole_eV": "How far joining raises the film's levels against the substrate's, from where a common vacuum level puts them.", "standard_errors": "Rough allowances for tied endings, a field in a slab, charge in r²SCAN's bands or a semimetal's gap on the k-mesh. They aren't statistical, and leave out the method's own error."}, "search": ["the learned potential PET-MAD, with D3's dispersion, relaxed 32 placings of 2 pairs of endings, and has a work of separation of 0.46 J/m² for this one", "AlGaN₂ ends, before relaxing and in one cell of its face, in Al₂N₂, Ga₂N₂ at 1.6 Å", "Bi₂Te₃ ends, before relaxing and in one cell of its face, in Te, Bi at 1.7 Å", "AlGaN₂'s indices are on its ordered cell's axes, and its (100) is the (11-20) face of its parent wurtzite"], "other_endings": ["in the same DFT with AlGaN₂ ending in Ga₂N₂, Al₂N₂ at 1.6 Å, which ranks 0.02 J/m² behind: valence offset +1.02 eV, conduction offset −3.28 eV, dipole −0.67 eV and work of separation 0.43 J/m², with a bare ionisation energy of 6.97 eV for AlGaN₂ and Te–Ga nearest across (its joined cell's furthest atom, of Ga, moved 0.30 Å)", "another pair of endings ties with the first, in this ranking or in the potential's alone, so its values could have come first"], "bonding": "shortest distance across 2.88 Å (Te–Al, the film's atom first); contacts within 1.17 times their covalent radii and 0.7 Å of both atoms' shortest: Te–Al 4.8 per nm² at 2.88–2.98 Å", "structure": {"cell_A": [[5.088, 5.435, 0.0], [-10.175, 5.435, 0.0], [0.0, 0.0, 64.0]], "symbols": "Ga Ga N N Al Al N N Ga Ga N N Al Al N N Ga Ga N N Al Al N N Ga Ga N N Al Al N N Ga Ga N N Al Al N N Ga Ga N N Al Al N N Ga Ga N N Al Al N N Ga Ga N N Al Al N N Ga Ga N N Al Al N N Ga Ga N N Al Al N N Ga Ga N N Al Al N N Ga Ga N N Al Al N N Ga Ga N N Al Al N N Ga Ga N N Al Al N N Ga Ga N N Al Al N N Ga Ga N N Al Al N N Ga Ga N N Al Al N N Ga Ga N N Al Al N N Te Bi Te Bi Te Te Bi Te Bi Te Te Bi Te Bi Te Te Bi Te Bi Te Te Bi Te Bi Te Te Bi Te Bi Te Te Bi Te Bi Te Te Bi Te Bi Te Te Bi Te Bi Te Te Bi Te Bi Te Te Bi Te Bi Te Te Bi Te Bi Te Te Bi Te Bi Te Te Bi Te Bi Te Te Bi Te Bi Te", "substrate_atoms": 144, "positions_from_the_learned_potential_A": [[-5.21, 4.7, 7.95], [-2.66, 6.17, 7.95], [-7.02, 4.48, 7.77], [-4.47, 6.38, 7.77], [-2.54, 9.03, 9.28], [0.0, 7.27, 9.28], [-4.43, 9.02, 9.31], [-1.88, 7.28, 9.31], [-5.09, 4.53, 10.91], [-2.55, 6.34, 10.91], [-7.05, 4.48, 10.88], [-4.51, 6.39, 10.88], [-2.55, 9.05, 12.46], [-0.0, 7.25, 12.46], [-4.44, 9.02, 12.46], [-1.89, 7.29, 12.46], [-5.09, 4.52, 14.03], [-2.55, 6.35, 14.03], [-7.05, 4.49, 14.03], [-4.51, 6.38, 14.03], [-2.54, 9.05, 15.6], [-0.0, 7.25, 15.6], [-4.43, 9.02, 15.6], [-1.89, 7.29, 15.6], [-5.09, 4.52, 17.17], [-2.55, 6.35, 17.17], [-7.05, 4.49, 17.17], [-4.51, 6.38, 17.17], [-2.54, 9.05, 18.74], [-0.0, 7.25, 18.74], [-4.43, 9.02, 18.74], [-1.89, 7.29, 18.74], [-5.09, 4.52, 20.3], [-2.54, 6.35, 20.31], [-7.05, 4.5, 20.3], [-4.5, 6.38, 20.3], [-2.55, 9.05, 21.87], [0.0, 7.26, 21.87], [-4.44, 9.02, 21.87], [-1.89, 7.29, 21.88], [-5.1, 4.53, 23.47], [-2.53, 6.36, 23.49], [-7.05, 4.5, 23.44], [-4.48, 6.36, 23.43], [-2.62, 8.95, 24.88], [-0.07, 7.38, 24.89], [-4.42, 8.99, 24.99], [-1.87, 7.3, 25.0], [-5.21, 10.13, 7.95], [-7.75, 6.17, 7.95], [3.16, 4.48, 7.77], [0.62, 0.95, 7.77], [2.54, 3.6, 9.28], [-5.08, 7.27, 9.28], [0.66, 3.59, 9.31], [-6.97, 7.28, 9.31], [-5.09, 9.96, 10.91], [-7.63, 6.34, 10.91], [3.12, 4.48, 10.88], [0.58, 0.95, 10.88], [2.54, 3.62, 12.46], [-5.09, 7.25, 12.46], [0.65, 3.58, 12.46], [-6.98, 7.29, 12.46], [-5.09, 9.95, 14.03], [-7.63, 6.35, 14.03], [3.12, 4.49, 14.03], [0.58, 0.94, 14.03], [2.54, 3.62, 15.6], [-5.09, 7.25, 15.6], [0.66, 3.58, 15.6], [-6.98, 7.29, 15.6], [-5.09, 9.95, 17.17], [-7.63, 6.35, 17.17], [3.12, 4.49, 17.17], [0.58, 0.94, 17.17], [2.54, 3.62, 18.74], [-5.09, 7.25, 18.74], [0.66, 3.58, 18.74], [-6.98, 7.29, 18.74], [-5.09, 9.96, 20.31], [-7.63, 6.35, 20.31], [3.13, 4.49, 20.31], [0.59, 0.94, 20.3], [2.55, 3.61, 21.87], [-5.08, 7.25, 21.86], [0.65, 3.59, 21.88], [-6.98, 7.28, 21.88], [-5.08, 9.95, 23.49], [-7.63, 6.34, 23.49], [3.14, 4.5, 23.46], [0.59, 0.93, 23.45], [2.5, 3.47, 24.88], [-5.15, 7.36, 24.83], [0.71, 3.59, 24.98], [-6.94, 7.25, 25.0], [-0.12, 4.7, 7.95], [2.42, 6.17, 7.95], [-1.93, 4.48, 7.77], [0.62, 6.38, 7.77], [-2.54, 3.6, 9.28], [0.0, 1.84, 9.28], [-4.43, 3.59, 9.31], [-1.88, 1.85, 9.31], [-0.0, 4.53, 10.91], [2.54, 6.34, 10.91], [-1.97, 4.48, 10.88], [0.58, 6.39, 10.88], [-2.55, 3.62, 12.46], [-0.0, 1.82, 12.46], [-4.44, 3.58, 12.46], [-1.89, 1.85, 12.46], [-0.0, 4.52, 14.03], [2.54, 6.35, 14.03], [-1.96, 4.49, 14.03], [0.58, 6.38, 14.03], [-2.54, 3.62, 15.6], [-0.0, 1.82, 15.6], [-4.43, 3.58, 15.6], [-1.89, 1.85, 15.6], [-0.0, 4.52, 17.17], [2.54, 6.35, 17.17], [-1.96, 4.49, 17.17], [0.58, 6.38, 17.17], [-2.54, 3.62, 18.74], [-0.0, 1.82, 18.74], [-4.43, 3.58, 18.74], [-1.89, 1.85, 18.74], [0.01, 4.52, 20.31], [2.55, 6.35, 20.31], [-1.95, 4.5, 20.3], [0.59, 6.38, 20.3], [-2.54, 3.62, 21.85], [0.0, 1.81, 21.86], [-4.43, 3.59, 21.87], [-1.89, 1.85, 21.87], [0.02, 4.54, 23.48], [2.54, 6.33, 23.48], [-1.94, 4.52, 23.43], [0.59, 6.38, 23.45], [-2.66, 3.47, 24.75], [-0.09, 1.99, 24.81], [-4.42, 3.6, 24.98], [-1.87, 1.87, 24.97], [-1.65, 7.23, 56.23], [-0.99, 4.76, 54.51], [-3.39, 5.57, 52.44], [-1.71, 7.47, 50.41], [-1.05, 4.97, 48.68], [-3.37, 5.56, 45.64], [-2.71, 3.06, 43.91], [-1.02, 4.9, 41.86], [-3.41, 5.66, 39.82], [-2.74, 3.16, 38.09], [-1.0, 4.83, 35.05], [-3.39, 5.59, 33.32], [-1.73, 7.51, 31.22], [-1.09, 5.11, 29.23], [-3.49, 5.9, 27.26], [1.4, 3.97, 56.23], [-8.12, 6.93, 54.51], [-0.33, 2.31, 52.44], [1.34, 4.21, 50.41], [-8.17, 7.15, 48.68], [-0.32, 2.3, 45.64], [-4.74, 10.67, 43.91], [-8.14, 7.08, 41.86], [-0.36, 2.4, 39.82], [-9.86, 5.34, 38.09], [-8.12, 7.01, 35.05], [-0.33, 2.33, 33.32], [1.24, 4.23, 31.25], [-8.09, 7.36, 29.29], [-0.34, 2.5, 27.69], [-2.67, 2.89, 56.23], [3.08, 5.84, 54.51], [0.68, 6.65, 52.44], [-2.73, 3.12, 50.41], [3.02, 6.06, 48.68], [0.7, 6.64, 45.64], [1.36, 4.14, 43.91], [3.05, 5.99, 41.86], [0.66, 6.74, 39.82], [1.33, 4.25, 38.09], [3.07, 5.92, 35.05], [0.68, 6.68, 33.32], [-2.77, 3.19, 31.35], [3.08, 6.17, 29.39], [0.68, 6.86, 27.59], [-5.72, 6.15, 56.23], [-5.06, 3.67, 54.51], [-7.46, 4.48, 52.44], [-5.78, 6.38, 50.41], [-5.12, 3.89, 48.68], [-7.44, 4.47, 45.64], [-1.69, 7.4, 43.91], [-5.09, 3.82, 41.86], [-7.48, 4.57, 39.82], [-1.72, 7.51, 38.09], [-5.07, 3.75, 35.05], [-7.46, 4.51, 33.32], [-5.74, 6.39, 31.3], [-5.06, 4.07, 29.08], [-7.45, 4.8, 27.46], [-4.71, 10.49, 56.23], [-4.05, 8.02, 54.51], [-6.44, 8.83, 52.44], [-9.86, 5.3, 50.41], [-4.1, 8.23, 48.68], [-6.43, 8.82, 45.64], [-5.76, 6.32, 43.91], [-4.07, 8.16, 41.86], [-6.46, 8.92, 39.82], [-5.79, 6.42, 38.09], [-4.05, 8.09, 35.05], [-6.44, 8.85, 33.32], [-9.82, 5.31, 31.26], [-4.0, 8.31, 29.08], [-6.54, 9.3, 27.56]], "relaxed_positions_A": [[-5.21, 4.7, 7.95], [-2.66, 6.17, 7.95], [-7.02, 4.48, 7.77], [-4.47, 6.38, 7.77], [-2.54, 9.03, 9.28], [0.0, 7.27, 9.28], [-4.43, 9.02, 9.31], [-1.88, 7.28, 9.31], [-5.09, 4.53, 10.91], [-2.55, 6.34, 10.91], [-7.05, 4.48, 10.88], [-4.51, 6.39, 10.88], [-2.55, 9.05, 12.46], [-0.0, 7.25, 12.46], [-4.44, 9.02, 12.46], [-1.89, 7.29, 12.46], [-5.09, 4.52, 14.03], [-2.55, 6.35, 14.03], [-7.05, 4.49, 14.03], [-4.51, 6.38, 14.03], [-2.54, 9.05, 15.6], [-0.0, 7.25, 15.6], [-4.43, 9.02, 15.6], [-1.89, 7.29, 15.6], [-5.09, 4.52, 17.17], [-2.55, 6.35, 17.17], [-7.05, 4.49, 17.17], [-4.51, 6.38, 17.17], [-2.54, 9.05, 18.74], [-0.0, 7.25, 18.74], [-4.43, 9.02, 18.74], [-1.89, 7.29, 18.74], [-5.09, 4.52, 20.31], [-2.54, 6.35, 20.31], [-7.05, 4.5, 20.31], [-4.5, 6.37, 20.3], [-2.55, 9.05, 21.87], [0.0, 7.26, 21.87], [-4.44, 9.03, 21.88], [-1.89, 7.28, 21.88], [-5.1, 4.53, 23.48], [-2.53, 6.36, 23.49], [-7.05, 4.49, 23.45], [-4.49, 6.36, 23.43], [-2.62, 8.93, 24.89], [-0.08, 7.39, 24.89], [-4.42, 9.0, 25.0], [-1.87, 7.29, 25.02], [-5.21, 10.13, 7.95], [-7.75, 6.17, 7.95], [3.16, 4.48, 7.77], [0.62, 0.95, 7.77], [2.54, 3.6, 9.28], [-5.08, 7.27, 9.28], [0.66, 3.59, 9.31], [-6.97, 7.28, 9.31], [-5.09, 9.96, 10.91], [-7.63, 6.34, 10.91], [3.12, 4.48, 10.88], [0.58, 0.95, 10.88], [2.54, 3.62, 12.46], [-5.09, 7.25, 12.46], [0.65, 3.58, 12.46], [-6.98, 7.29, 12.46], [-5.09, 9.95, 14.03], [-7.63, 6.35, 14.03], [3.12, 4.49, 14.03], [0.58, 0.94, 14.03], [2.54, 3.62, 15.6], [-5.09, 7.25, 15.6], [0.66, 3.58, 15.6], [-6.98, 7.29, 15.6], [-5.09, 9.95, 17.17], [-7.63, 6.35, 17.17], [3.12, 4.49, 17.17], [0.58, 0.94, 17.17], [2.54, 3.62, 18.74], [-5.09, 7.25, 18.74], [0.66, 3.58, 18.74], [-6.98, 7.29, 18.74], [-5.09, 9.95, 20.31], [-7.63, 6.35, 20.31], [3.13, 4.49, 20.31], [0.59, 0.94, 20.3], [2.54, 3.61, 21.87], [-5.09, 7.25, 21.85], [0.65, 3.59, 21.88], [-6.98, 7.28, 21.88], [-5.08, 9.96, 23.49], [-7.63, 6.33, 23.49], [3.14, 4.49, 23.46], [0.59, 0.93, 23.45], [2.49, 3.47, 24.88], [-5.17, 7.38, 24.81], [0.7, 3.6, 24.99], [-6.95, 7.25, 25.01], [-0.12, 4.7, 7.95], [2.42, 6.17, 7.95], [-1.93, 4.48, 7.77], [0.62, 6.38, 7.77], [-2.54, 3.6, 9.28], [0.0, 1.84, 9.28], [-4.43, 3.59, 9.31], [-1.88, 1.85, 9.31], [-0.0, 4.53, 10.91], [2.54, 6.34, 10.91], [-1.97, 4.48, 10.88], [0.58, 6.39, 10.88], [-2.55, 3.62, 12.46], [-0.0, 1.82, 12.46], [-4.44, 3.58, 12.46], [-1.89, 1.85, 12.46], [-0.0, 4.52, 14.03], [2.54, 6.35, 14.03], [-1.96, 4.49, 14.03], [0.58, 6.38, 14.03], [-2.54, 3.62, 15.6], [-0.0, 1.82, 15.6], [-4.43, 3.58, 15.6], [-1.89, 1.85, 15.6], [-0.0, 4.52, 17.17], [2.54, 6.35, 17.17], [-1.96, 4.49, 17.17], [0.58, 6.38, 17.17], [-2.54, 3.62, 18.74], [-0.0, 1.82, 18.74], [-4.43, 3.58, 18.74], [-1.89, 1.85, 18.74], [0.0, 4.52, 20.31], [2.54, 6.35, 20.31], [-1.96, 4.5, 20.3], [0.58, 6.38, 20.31], [-2.54, 3.62, 21.85], [-0.0, 1.82, 21.86], [-4.43, 3.59, 21.87], [-1.89, 1.84, 21.88], [0.02, 4.54, 23.48], [2.54, 6.33, 23.48], [-1.94, 4.51, 23.43], [0.59, 6.39, 23.46], [-2.65, 3.46, 24.77], [-0.09, 1.99, 24.81], [-4.42, 3.6, 25.0], [-1.87, 1.86, 24.98], [-1.66, 7.22, 56.27], [-1.0, 4.74, 54.55], [-3.39, 5.55, 52.49], [-1.72, 7.46, 50.45], [-1.05, 4.96, 48.72], [-3.38, 5.54, 45.68], [-2.71, 3.04, 43.95], [-1.03, 4.89, 41.91], [-3.42, 5.64, 39.86], [-2.75, 3.15, 38.14], [-1.01, 4.82, 35.09], [-3.39, 5.58, 33.37], [-1.73, 7.52, 31.26], [-1.08, 5.13, 29.28], [-3.43, 5.88, 27.34], [1.39, 3.96, 56.27], [-8.12, 6.92, 54.55], [-0.34, 2.29, 52.49], [1.33, 4.19, 50.45], [-8.18, 7.13, 48.72], [-0.33, 2.28, 45.68], [-4.75, 10.65, 43.95], [-8.15, 7.06, 41.91], [-0.36, 2.38, 39.86], [-9.87, 5.32, 38.14], [-8.13, 6.99, 35.09], [-0.34, 2.32, 33.37], [1.27, 4.22, 31.31], [-8.11, 7.36, 29.33], [-0.35, 2.53, 27.73], [-2.68, 2.87, 56.27], [3.07, 5.83, 54.55], [0.68, 6.64, 52.49], [-2.74, 3.11, 50.45], [3.02, 6.05, 48.72], [0.69, 6.63, 45.68], [1.36, 4.13, 43.95], [3.04, 5.98, 41.91], [0.65, 6.73, 39.86], [1.32, 4.23, 38.14], [3.06, 5.91, 35.09], [0.68, 6.67, 33.37], [-2.77, 3.19, 31.37], [3.09, 6.16, 29.42], [0.7, 6.87, 27.61], [-5.73, 6.13, 56.27], [-5.07, 3.66, 54.55], [-7.46, 4.47, 52.49], [-5.79, 6.37, 50.45], [-5.12, 3.87, 48.72], [-7.45, 4.46, 45.68], [-1.7, 7.39, 43.95], [-5.1, 3.8, 41.91], [-7.49, 4.56, 39.86], [-1.73, 7.5, 38.14], [-5.08, 3.73, 35.09], [-7.46, 4.49, 33.37], [-5.74, 6.39, 31.32], [-5.06, 4.05, 29.13], [-7.45, 4.81, 27.49], [-4.71, 10.48, 56.27], [-4.05, 8.0, 54.55], [-6.45, 8.81, 52.49], [-9.86, 5.28, 50.45], [-4.11, 8.22, 48.72], [-6.43, 8.8, 45.68], [-5.77, 6.3, 43.95], [-4.08, 8.15, 41.91], [-6.47, 8.9, 39.86], [-5.8, 6.41, 38.14], [-4.06, 8.08, 35.09], [-6.45, 8.84, 33.37], [-9.82, 5.31, 31.31], [-3.98, 8.31, 29.15], [-6.5, 9.28, 27.59]], "largest_force_eV_per_A": 0.031}, "notes_on_the_results": {"warnings": ["Spin–orbit coupling may close or invert Bi₂Te₃'s gap, so its edges may be out by a few tenths of an eV.", "The comparison with measurements had no search of the whole zone, and took every spin–orbit shift from r²SCAN, so it doesn't test how the edges of Bi₂Te₃ are found here."]}, "run_times": ["structure search with the learned potential PET-MAD and D3 (219 atoms): 495 s on 16 vCPUs (AMD EPYC).", "r²SCAN+rVV10 potentials and edges of a bulk crystal in our DFT code, 2 runs (5 to 8 atoms): 5 to 7 s each on 16 vCPUs (AMD EPYC).", "HSE06 band edges of a bulk crystal in our DFT code, 2 runs (5 to 8 atoms): 7 to 10 s each on 16 vCPUs (AMD EPYC).", "r²SCAN+rVV10 relaxation of a slab in our DFT code, 5 runs (75 to 219 atoms): 28 to 792 s each on 16 vCPUs (AMD EPYC).", "r²SCAN+rVV10 single point of a slab in our DFT code, 5 runs (75 to 219 atoms): 63 to 731 s each on 16 vCPUs (AMD EPYC, Intel Xeon).", "HSE06 band edges of AlGaN₂, at listed points and over the zone, in our DFT code (8 atoms): 20 s on 16 vCPUs (Intel Xeon).", "HSE06 band edges of Bi₂Te₃, at listed points and over the zone, in our DFT code (5 atoms): 14 s on 16 vCPUs (AMD EPYC).", "HSE06 band edges of Bi₂Te₃ over the zone, without and with spin–orbit coupling, each started from r²SCAN, in our DFT code (5 atoms): 174 s on 16 vCPUs (Intel Xeon)."]}